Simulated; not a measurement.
{"material": "R-3m RbLaSe₂(0001) on P-3m1 TiS₂(0001)", "family": "junctions of semiconductors and insulators", "design": {"substrate": "TiS2", "film": "RbLaSe2", "fit": 1}, "method": "One abrupt interface between two stoichiometric slabs in vacuum, at 0 K, with the film strained to the substrate. Indices are on the axes of each space group's standard setting. Each crystal was relaxed beforehand in r²SCAN+rVV10 in VASP. The learned potential PET-MAD ranked its faces and endings, and with D3 chose the arrangement, and but for magnetic metals and some other magnets set the film's thinning and inner displacements and each slab's far face, which DFT holds as they are. r²SCAN+rVV10 in our DFT code (PAW, 480 eV, dipole correction) relaxed up to 6 Å on each side of the interface, and the same atoms of each slab alone, for up to three pairs of endings. The values are those of the pair with the highest work of separation less the cost of its two cuts, which is the potential's less what the bare slabs gain in DFT. Band edges are those of the unstrained bulk crystals in HSE06, plus any spin–orbit shift from r²SCAN in VASP, lined up by the atoms' potentials in each slab's middle, and followed to the interface along any field there.", "check_against_measurements": {"summary": "The valence offsets were compared with published measurements on 103 pairs, whatever face was measured, and the conduction offsets on 40, many of them derived from measured gaps. They were 0.91 and 0.93 eV off (root mean square). Half of the valence offsets were within 0.38 eV, but 19 missed by over 1 eV, and the worst by 3.9 eV. Sorted afterwards, those with a face that is said to be made neutral by a partly filled plane, or with a warning of a field, did no better than predicting no change, and those with a gap of over 6 eV were about 1.2 eV off. The work and the dipole are unchecked. About a fifth of the library was added after this comparison: most of its magnets, ordered alloys and semimetals, every crystal of over 24 atoms, and those with Pr, Nd or a noble gas.", "properties": {"valence offset": {"bar": "missed, with a mean error in a change of 0.92 eV, against a bar of 0.35 and 1.76 for predicting no change", "least_change_taken_as_resolved": "0.95 eV"}, "conduction offset": {"bar": "missed, with a mean error in a change of 0.70 eV, against a bar of 0.35 and 1.42 for predicting no change", "least_change_taken_as_resolved": "0.95 eV"}}}, "known_limit": "Our DFT code often warns that a k-mesh, which is shifted off Γ, lacks the crystal's symmetry. For 107 bulk crystals with that warning, the HSE06 gaps were within 0.1 eV of VASP's. Its effect on the slabs is untested.", "warnings": ["Nothing tests how far the two crystals would react in time, or whether this interface could be grown. Other faces, endings or oxygen contents can give very different values."], "caution": "Some of these results are doubtful; see the notes after them.", "substrate": {"formula": "TiS2", "space_group": "P-3m1", "lattice_lengths_A": [3.412, 3.412, 5.724], "face": "(0001)", "cells_in_the_ending": 1, "outer_planes_before_relaxing": "S, Ti at 1.4 Å, S at 2.8 Å", "on_the_relaxed_bare_face": "each element's outermost atom lies at a depth of 0.0 Å for S and 1.4 Å for Ti", "hse06_gap_eV": 0.61, "r2scan_rvv10_gap_without_spin_orbit_coupling_eV": 0.12, "spin_orbit_coupling_included": false, "bare_ionisation_energy_eV": 6.28, "bare_electron_affinity_eV": 5.67}, "film": {"formula": "RbLaSe2", "space_group": "R-3m", "lattice_lengths_A": [4.443, 4.443, 23.658], "face": "(0001)", "cells_in_the_ending": 2, "outer_planes_before_relaxing": "Rb, Se₂ at 2.3 Å", "on_the_relaxed_bare_face": "each element's outermost atom lies at a depth of 0.0 Å for Rb, 1.9 Å for Se and 3.5 Å for La", "note": "The lattice lengths are the unstrained crystal's, and the bare levels the strained film's.", "hse06_gap_eV": 2.87, "r2scan_rvv10_gap_without_spin_orbit_coupling_eV": 2.58, "spin_orbit_coupling_included": true, "bare_ionisation_energy_eV": 2.68, "bare_electron_affinity_eV": -0.19}, "fit": "4 cells of RbLaSe₂(0001) on 7 of TiS₂(0001), with [11-20] along [5-4-10], in 70.6 Å² and 132 atoms; the film is strained by +1.6% and +1.6% in the plane and −1.3% along its normal", "values": {"valence_offset_eV": 0.09, "conduction_offset_eV": 2.35, "work_of_separation_J_per_m2": 0.38, "shortest_distance_across_A": 3.25, "interface_dipole_eV": -3.51, "alignment": "between types I and II, as the two valence edges are nearly level"}, "standard_errors": {}, "definitions": {"valence_offset_eV": "The film's valence edge less the substrate's.", "conduction_offset_eV": "The film's conduction edge less the substrate's.", "work_of_separation_J_per_m2": "The energy to part the interface into two relaxed slabs, with the film still strained.", "shortest_distance_across_A": "The shortest distance between an atom of the substrate and one of the film.", "interface_dipole_eV": "How far joining raises the film's levels against the substrate's, from where a common vacuum level puts them."}, "search": ["the learned potential PET-MAD, with D3's dispersion, relaxed 32 placings, and has a work of separation of 0.61 J/m² for this one", "TiS₂ ends, before relaxing and in one cell of its face, in S, Ti at 1.4 Å, S at 2.8 Å", "RbLaSe₂(0001) is made neutral by a partly filled outer plane, and ends, before relaxing and in 2 cells of its face, in Rb, Se₂ at 2.3 Å"], "other_endings": [], "bonding": "shortest distance across 3.25 Å (Rb–S, the film's atom first); contacts within 1.17 times their covalent radii and 0.7 Å of both atoms' shortest: Rb–S 8.5 per nm² at 3.25–3.57 Å", "structure": {"cell_A": [[-1.706, 8.865, 0.0], [-6.824, -5.91, 0.0], [0.0, 0.0, 60.48]], "symbols": "S Ti S S Ti S S Ti S S Ti S S Ti S S Ti S S Ti S S Ti S S Ti S S Ti S S Ti S S Ti S S Ti S S Ti S S Ti S S Ti S S Ti S S Ti S S Ti S S Ti S S Ti S S Ti S S Ti S S Ti S S Ti S S Ti S S Ti S S Ti S Rb Se Se La La Se Se Rb Rb Se Se La La Se Se Rb Rb Se Se La La Se Se Rb Rb Se Se La La Se Se Rb Rb Se Se La La Se Se Rb Rb Se Se La La Se Se Rb", "substrate_atoms": 84, "positions_from_the_learned_potential_A": [[-3.41, -1.98, 7.46], [-5.12, -2.97, 8.87], [-5.12, -0.99, 10.27], [-3.41, -1.97, 13.18], [-5.12, -2.96, 14.59], [-5.12, -0.98, 16.0], [-3.41, -1.97, 18.91], [-5.12, -2.96, 20.31], [-5.12, -0.98, 21.72], [-3.41, -1.98, 24.64], [-5.13, -2.95, 26.04], [-5.14, -0.96, 27.44], [-5.12, 0.98, 7.46], [-6.83, -0.01, 8.87], [-6.83, 1.97, 10.27], [-5.12, 0.98, 13.18], [-6.82, -0.0, 14.59], [-6.82, 1.97, 16.0], [-5.12, 0.98, 18.91], [-6.82, -0.0, 20.31], [-6.82, 1.97, 21.72], [-5.12, 0.99, 24.63], [-6.85, 0.02, 26.03], [-6.82, 1.98, 27.46], [-1.71, 0.98, 7.46], [-3.42, -0.01, 8.87], [-3.41, 1.97, 10.27], [-1.71, 0.98, 13.18], [-3.41, -0.0, 14.59], [-3.41, 1.97, 16.0], [-1.71, 0.98, 18.91], [-3.41, -0.0, 20.31], [-3.41, 1.97, 21.72], [-1.69, 0.99, 24.63], [-3.4, -0.02, 26.01], [-3.39, 1.96, 27.43], [-3.41, 3.93, 7.46], [-5.12, 2.94, 8.87], [-5.12, 4.92, 10.27], [-3.41, 3.94, 13.18], [-5.12, 2.96, 14.59], [-5.12, 4.93, 16.0], [-3.41, 3.94, 18.91], [-5.12, 2.96, 20.31], [-5.12, 4.93, 21.72], [-3.41, 3.95, 24.64], [-5.11, 2.94, 26.01], [-5.12, 4.92, 27.48], [-6.83, 3.93, 7.46], [-1.71, 8.85, 8.87], [-6.83, -3.94, 10.27], [-6.82, 3.94, 13.18], [0.0, 0.0, 14.59], [-6.82, -3.94, 16.0], [-6.82, 3.94, 18.91], [0.0, 0.0, 20.31], [-6.82, -3.94, 21.72], [-6.82, 3.94, 24.64], [-6.81, -5.88, 26.05], [-6.82, -3.93, 27.47], [-6.83, -1.98, 7.46], [-1.71, 2.94, 8.87], [-1.71, 4.92, 10.27], [-6.82, -1.97, 13.18], [-1.71, 2.96, 14.59], [-1.71, 4.93, 16.0], [-6.82, -1.97, 18.91], [-1.71, 2.96, 20.31], [-1.71, 4.93, 21.72], [-6.82, -1.96, 24.63], [-1.69, 2.97, 26.02], [-1.7, 4.93, 27.47], [-1.71, 6.89, 7.46], [-3.42, 5.9, 8.87], [-1.71, -0.99, 10.27], [-1.71, 6.9, 13.18], [-3.41, 5.91, 14.59], [-1.71, -0.98, 16.0], [-1.71, 6.9, 18.91], [-3.41, 5.91, 20.31], [-1.71, -0.98, 21.72], [-1.71, 6.91, 24.64], [-3.39, 5.91, 26.06], [-1.7, -0.97, 27.47], [-4.53, 2.71, 53.02], [-2.0, 3.19, 51.01], [-5.4, 0.24, 51.05], [-7.15, 2.2, 49.49], [-2.82, 0.74, 49.43], [-4.56, 2.7, 47.89], [-1.15, 5.66, 47.89], [-5.41, 0.24, 45.57], [-2.0, 3.2, 45.57], [-2.85, 0.73, 43.26], [-7.11, 2.21, 43.26], [-1.14, 5.66, 41.68], [-4.56, 2.7, 41.68], [-5.41, 0.24, 40.1], [-2.0, 3.2, 40.1], [-7.12, 2.21, 37.79], [-2.85, 0.73, 37.79], [-4.52, 2.71, 35.62], [-1.18, 5.65, 35.59], [-1.97, 3.2, 33.89], [-5.43, 0.24, 34.01], [-7.11, 2.22, 32.56], [-2.91, 0.74, 32.45], [-4.79, 2.76, 30.24], [-3.68, -1.73, 53.02], [-2.85, 7.63, 51.01], [-6.25, 4.68, 51.05], [-6.29, -2.23, 49.49], [-3.67, 5.17, 49.43], [-3.7, -1.73, 47.89], [-0.29, 1.23, 47.89], [-6.26, 4.67, 45.57], [-2.85, 7.63, 45.57], [-3.7, 5.17, 43.26], [-6.26, -2.22, 43.26], [-0.29, 1.23, 41.68], [-3.7, -1.73, 41.68], [-6.26, 4.67, 40.1], [-2.85, 7.63, 40.1], [-6.26, -2.22, 37.79], [-3.7, 5.17, 37.79], [-3.68, -1.72, 35.63], [-0.33, 1.23, 35.59], [-2.85, 7.64, 33.92], [-6.28, 4.67, 34.03], [-6.21, -2.22, 32.53], [-3.75, 5.16, 32.46], [-3.65, -1.76, 30.22]], "relaxed_positions_A": [[-3.41, -1.98, 7.46], [-5.12, -2.97, 8.87], [-5.12, -0.99, 10.27], [-3.41, -1.97, 13.18], [-5.12, -2.96, 14.59], [-5.12, -0.98, 16.0], [-3.41, -1.97, 18.91], [-5.12, -2.96, 20.31], [-5.12, -0.98, 21.72], [-3.41, -1.98, 24.64], [-5.13, -2.96, 26.04], [-5.12, -0.98, 27.44], [-5.12, 0.98, 7.46], [-6.83, -0.01, 8.87], [-6.83, 1.97, 10.27], [-5.12, 0.98, 13.18], [-6.82, 0.0, 14.59], [-6.82, 1.97, 16.0], [-5.12, 0.98, 18.91], [-6.82, 0.0, 20.31], [-6.82, 1.97, 21.72], [-5.12, 0.99, 24.63], [-6.84, 0.0, 26.03], [-6.81, 1.96, 27.47], [-1.71, 0.98, 7.46], [-3.42, -0.01, 8.87], [-3.41, 1.97, 10.27], [-1.71, 0.98, 13.18], [-3.41, 0.0, 14.59], [-3.41, 1.97, 16.0], [-1.71, 0.98, 18.91], [-3.41, 0.0, 20.31], [-3.41, 1.97, 21.72], [-1.69, 0.99, 24.64], [-3.4, -0.01, 26.0], [-3.39, 1.95, 27.43], [-3.41, 3.93, 7.46], [-5.12, 2.94, 8.87], [-5.12, 4.92, 10.27], [-3.41, 3.94, 13.18], [-5.12, 2.96, 14.59], [-5.12, 4.93, 16.0], [-3.41, 3.94, 18.91], [-5.12, 2.96, 20.31], [-5.12, 4.93, 21.72], [-3.41, 3.95, 24.64], [-5.11, 2.94, 26.02], [-5.11, 4.91, 27.48], [-6.83, 3.93, 7.46], [-1.71, 8.85, 8.87], [-6.83, -3.94, 10.27], [-6.82, 3.94, 13.18], [0.0, 0.0, 14.59], [-6.82, -3.94, 16.0], [-6.82, 3.94, 18.91], [0.0, 0.0, 20.31], [-6.82, -3.94, 21.72], [-6.82, 3.95, 24.64], [-6.82, -5.9, 26.05], [-6.81, -3.94, 27.47], [-6.83, -1.98, 7.46], [-1.71, 2.94, 8.87], [-1.71, 4.92, 10.27], [-6.82, -1.97, 13.18], [-1.71, 2.96, 14.59], [-1.71, 4.93, 16.0], [-6.82, -1.97, 18.91], [-1.71, 2.96, 20.31], [-1.71, 4.93, 21.72], [-6.82, -1.96, 24.64], [-1.69, 2.96, 26.03], [-1.7, 4.92, 27.46], [-1.71, 6.89, 7.46], [-3.42, 5.9, 8.87], [-1.71, -0.99, 10.27], [-1.71, 6.9, 13.18], [-3.41, 5.91, 14.59], [-1.71, -0.98, 16.0], [-1.71, 6.9, 18.91], [-3.41, 5.91, 20.31], [-1.71, -0.98, 21.72], [-1.71, 6.91, 24.65], [-3.39, 5.91, 26.04], [-1.7, -0.98, 27.46], [-4.55, 2.71, 53.13], [-2.02, 3.2, 51.12], [-5.42, 0.25, 51.16], [-7.17, 2.21, 49.6], [-2.84, 0.74, 49.54], [-4.58, 2.71, 47.99], [-1.17, 5.66, 47.99], [-5.43, 0.24, 45.68], [-2.02, 3.2, 45.68], [-2.87, 0.74, 43.37], [-7.13, 2.21, 43.37], [-1.16, 5.66, 41.79], [-4.58, 2.71, 41.79], [-5.43, 0.24, 40.21], [-2.02, 3.2, 40.21], [-7.14, 2.21, 37.9], [-2.87, 0.74, 37.9], [-4.54, 2.71, 35.61], [-1.19, 5.66, 35.59], [-1.99, 3.2, 33.93], [-5.44, 0.24, 34.04], [-7.12, 2.22, 32.54], [-2.91, 0.74, 32.44], [-4.75, 2.75, 30.28], [-3.7, -1.72, 53.13], [-2.87, 7.63, 51.12], [-6.27, 4.68, 51.16], [-6.31, -2.22, 49.6], [-3.69, 5.17, 49.54], [-3.72, -1.73, 47.99], [-0.31, 1.23, 47.99], [-6.28, 4.68, 45.68], [-2.87, 7.63, 45.68], [-3.72, 5.17, 43.37], [-6.28, -2.22, 43.37], [-0.31, 1.23, 41.79], [-3.72, -1.73, 41.79], [-6.28, 4.68, 40.21], [-2.87, 7.63, 40.21], [-6.28, -2.22, 37.9], [-3.72, 5.17, 37.9], [-3.7, -1.72, 35.62], [-0.34, 1.23, 35.6], [-2.86, 7.64, 33.97], [-6.29, 4.68, 34.05], [-6.22, -2.21, 32.5], [-3.76, 5.16, 32.47], [-3.63, -1.75, 30.25]], "largest_force_eV_per_A": 0.014}, "notes_on_the_results": {"warnings": ["RbLaSe₂'s bare levels, and so the dipole, are those of its partly filled plane, and may be far from a real surface's. So may the line-up, where the crystals hardly bond.", "The joined cell has next to no gap in r²SCAN, so the offsets depend on how the states there are filled."]}, "run_times": ["structure search with the learned potential PET-MAD and D3 (132 atoms): 143 s on 16 vCPUs (Intel Xeon).", "r²SCAN+rVV10 potentials and edges of a bulk crystal in our DFT code, 2 runs (3 to 4 atoms): 5 to 9 s each on 16 vCPUs (AMD EPYC, Intel Xeon).", "HSE06 band edges of a bulk crystal in our DFT code, 2 runs (3 to 4 atoms): 10 to 12 s each on 16 vCPUs (AMD EPYC, Intel Xeon).", "r²SCAN+rVV10 relaxation of a slab in our DFT code, 3 runs (48 to 132 atoms): 25 to 583 s each on 16 vCPUs (AMD EPYC, Intel Xeon).", "r²SCAN+rVV10 single point of a slab in our DFT code, 3 runs (48 to 132 atoms): 56 to 877 s each on 16 vCPUs (AMD EPYC, Intel Xeon)."]}